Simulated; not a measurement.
{"material": "Fm-3m Pd(100) on P4/nmm WO₃(001)", "family": "metals on semiconductors and insulators", "design": {"substrate": "WO3", "film": "Pd", "fit": 1}, "method": "One abrupt interface between two stoichiometric slabs in vacuum, at 0 K, with the film strained to the substrate. Indices are on the axes of each space group's standard setting. Each crystal was relaxed beforehand in r²SCAN+rVV10 in VASP. The learned potential PET-MAD ranked its faces and endings, and with D3 chose the arrangement, and but for magnetic metals and some other magnets set the film's thinning and inner displacements and each slab's far face, which DFT holds as they are. r²SCAN+rVV10 in our DFT code (PAW, 480 eV, dipole correction) relaxed up to 6 Å on each side of the interface, and the same atoms of each slab alone, for up to three pairs of endings. The values are those of the pair with the highest work of separation less the cost of its two cuts, which is the potential's less what the bare slabs gain in DFT. Band edges are those of the unstrained bulk crystals in HSE06, plus any spin–orbit shift from r²SCAN in VASP, lined up by the atoms' potentials in each slab's middle, and followed to the interface along any field there.", "check_against_measurements": {"summary": "The barriers were compared with published measurements on 249 pairs, whatever face was measured and with a pair's two barriers related by its measured gap, and were 0.45 eV off for electrons and 0.53 for holes (root mean square), with the largest misses on wide gaps. Their differences between two substrates under one metal beat predicting none, though for electrons only narrowly without the gaps of over 5 eV, but those between two metals on one substrate didn't: they were 0.44 eV off against 0.38, though 70% of those measured at 0.2 eV or more had the right sign. The works were compared with those of 62 pairs, mostly from liquid drops on ceramics or glass and then raised by 28% (the median by which the solid metals' calculated surface energies exceed their liquids' measured surface tensions), and were 0.76 J/m² too high on average, most of all on nitrides, SiC and diamond, and their differences were worse than predicting none (1.04 against 0.54 J/m²). The dipole is unchecked. Where two metals' barriers were calculated to differ by 0.65 eV or more, the measured difference was typically a third of that, so a ranking of metals is the calculation's, and may not hold in real contacts. The 25 electron barriers that were calculated at 0.6 eV or less, with 1.5 eV or more for holes, were 0.5 eV too low on average. About a fifth of the library was added after this comparison: most of its magnets, ordered alloys and semimetals, every crystal of over 24 atoms, and those with Pr, Nd or a noble gas. Eleven electron barriers with those metals, seven of them Cr's, were then 0.77 eV off, or 0.43 without Cr on BN, which was 2.2 eV too low. Three more were stopped unfinished.", "properties": {"electron barrier": {"bar": "missed, with an error in a change of substrate of 0.63 eV, against a bar of 0.40 and 1.31 for predicting no change", "least_change_taken_as_resolved": "0.65 eV"}, "hole barrier": {"bar": "missed, with an error in a change of substrate of 0.80 eV, against a bar of 0.40 and 1.71 for predicting no change", "least_change_taken_as_resolved": "0.8 eV"}}, "failed": {"a barrier's change between two metals on one substrate": "an error of 0.44 eV, against a bar of 0.40 and 0.38 for predicting no change", "work of separation": "an error in a change of 1.04 J/m², against a bar of 0.45 and 0.54 for predicting no change"}}, "known_limit": "Against measurements of liquid metals on crystals with a gap, this method's works of separation did worse than predicting no change. They are those of ideal, clean faces, and can be many times the measured ones, above all on diamond, SiC and nitrides.", "warnings": ["Nothing tests how far the two crystals would react in time, or whether this interface could be grown. Other faces, endings or oxygen contents can give very different values."], "caution": "Some of these results are doubtful; see the notes after them.", "substrate": {"formula": "WO3", "space_group": "P4/nmm", "lattice_lengths_A": [5.302, 5.302, 3.92], "face": "(001)", "cells_in_the_ending": 1, "outer_planes_before_relaxing": "O, WO₄ at 2.0 Å, W at 2.3 Å (the cut goes through a plane of O₂, and leaves it partly filled, with O)", "on_the_relaxed_bare_face": "each element's outermost atom lies at a depth of 0.0 Å for O and 1.7 Å for W", "hse06_gap_eV": 1.66, "r2scan_rvv10_gap_without_spin_orbit_coupling_eV": 0.94, "spin_orbit_coupling_included": true, "bare_ionisation_energy_eV": 8.54, "bare_electron_affinity_eV": 6.88}, "film": {"formula": "Pd", "space_group": "Fm-3m", "lattice_lengths_A": [3.897, 3.897, 3.897], "face": "(100)", "cells_in_the_ending": 1, "outer_planes_before_relaxing": "Pd, Pd at 1.9 Å", "note": "The lattice lengths are the unstrained crystal's, and the bare levels the strained film's.", "bare_work_function_eV": 5.23}, "fit": "4 cells of Pd(100) on 1 of WO₃(001), with [01-1] along [100], in 28.1 Å² and 72 atoms; the film is strained by −3.8% and −3.8% in the plane and +5.4% along its normal", "values": {"electron_barrier_eV": -0.34, "hole_barrier_eV": 2.01, "work_of_separation_J_per_m2": 0.83, "shortest_distance_across_A": 2.11, "interface_dipole_eV": -1.3}, "standard_errors": {"electron_barrier_eV": 0.34, "hole_barrier_eV": 0.34, "interface_dipole_eV": 0.34}, "definitions": {"electron_barrier_eV": "The substrate's conduction edge less the Fermi level.", "hole_barrier_eV": "The Fermi level less the substrate's valence edge.", "work_of_separation_J_per_m2": "The energy to part the interface into two relaxed slabs, with the film still strained.", "shortest_distance_across_A": "The shortest distance between an atom of the substrate and one of the film.", "interface_dipole_eV": "How far joining raises the film's levels against the substrate's, from where a common vacuum level puts them.", "standard_errors": "Rough allowances for tied endings, a field in a slab, charge in r²SCAN's bands or a semimetal's gap on the k-mesh. They aren't statistical, and leave out the method's own error."}, "search": ["the learned potential PET-MAD, with D3's dispersion, relaxed 32 placings, and has a work of separation of 0.84 J/m² for this one", "WO₃ ends, before relaxing and in one cell of its face, in O, WO₄ at 2.0 Å, W at 2.3 Å (the cut goes through a plane of O₂, and leaves it partly filled, with O)"], "other_endings": [], "bonding": "shortest distance across 2.11 Å (Pd–O, the film's atom first); contacts within 1.17 times their covalent radii and 0.7 Å of both atoms' shortest: Pd–O 7.1 per nm² at 2.11 Å", "structure": {"cell_A": [[5.302, 0.0, 0.0], [0.0, 5.302, 0.0], [0.0, 0.0, 50.4]], "symbols": "O W O O O O W O O W O O O O W O O W O O O O W O O W O O O O W O O W O O O O W O O W O O O O W O Pd Pd Pd Pd Pd Pd Pd Pd Pd Pd Pd Pd Pd Pd Pd Pd Pd Pd Pd Pd Pd Pd Pd Pd", "substrate_atoms": 48, "positions_from_the_learned_potential_A": [[5.3, 2.65, 7.48], [0.01, 2.65, 9.16], [3.95, 1.3, 9.44], [1.35, 1.3, 9.44], [1.35, 4.01, 9.43], [3.94, 4.0, 9.43], [2.66, 0.0, 9.85], [5.3, 2.66, 11.48], [2.65, 5.3, 11.57], [0.0, 2.65, 13.24], [3.98, 1.33, 13.5], [1.33, 1.33, 13.5], [1.33, 3.98, 13.5], [3.98, 3.98, 13.5], [2.65, 0.0, 13.75], [0.0, 2.65, 15.41], [2.65, 0.0, 15.51], [0.0, 2.65, 17.16], [3.98, 1.33, 17.42], [1.33, 1.33, 17.42], [1.33, 3.98, 17.42], [3.98, 3.98, 17.42], [2.65, 0.0, 17.67], [0.0, 2.65, 19.33], [2.65, 0.0, 19.43], [0.0, 2.65, 21.08], [3.98, 1.33, 21.34], [1.33, 1.33, 21.34], [1.33, 3.98, 21.34], [3.98, 3.98, 21.34], [2.65, 0.0, 21.59], [0.0, 2.65, 23.25], [2.65, 0.0, 23.35], [0.0, 2.65, 25.0], [3.98, 1.33, 25.26], [1.33, 1.33, 25.26], [1.33, 3.98, 25.26], [3.98, 3.98, 25.26], [2.65, 5.3, 25.48], [5.3, 2.66, 27.16], [2.65, 5.3, 27.28], [5.3, 2.65, 28.87], [3.93, 1.42, 29.25], [1.23, 1.28, 29.24], [1.37, 3.88, 29.27], [4.07, 4.02, 29.27], [2.65, 5.29, 29.35], [2.65, 0.02, 31.14], [2.63, 1.58, 42.92], [1.3, 2.9, 40.89], [2.63, 1.58, 38.84], [1.3, 2.9, 36.81], [2.63, 1.6, 34.78], [1.3, 2.9, 32.71], [5.28, 1.58, 42.92], [3.95, 2.9, 40.89], [5.28, 1.58, 38.84], [3.96, 2.91, 36.81], [5.28, 1.56, 34.73], [3.96, 2.94, 32.71], [2.63, 4.23, 42.92], [1.3, 0.25, 40.89], [2.63, 4.23, 38.84], [1.3, 0.25, 36.8], [2.63, 4.24, 34.78], [1.27, 0.26, 32.72], [5.28, 4.23, 42.92], [3.95, 0.25, 40.89], [5.28, 4.23, 38.84], [3.96, 0.26, 36.8], [5.28, 4.21, 34.76], [4.0, 0.3, 32.73]], "relaxed_positions_A": [[5.3, 2.65, 7.48], [0.01, 2.65, 9.16], [3.95, 1.3, 9.44], [1.35, 1.3, 9.44], [1.35, 4.01, 9.43], [3.94, 4.0, 9.43], [2.66, 0.0, 9.85], [5.3, 2.66, 11.48], [2.65, 5.3, 11.57], [0.0, 2.65, 13.24], [3.98, 1.33, 13.5], [1.33, 1.33, 13.5], [1.33, 3.98, 13.5], [3.98, 3.98, 13.5], [2.65, 0.0, 13.75], [0.0, 2.65, 15.41], [2.65, 0.0, 15.51], [0.0, 2.65, 17.16], [3.98, 1.33, 17.42], [1.33, 1.33, 17.42], [1.33, 3.98, 17.42], [3.98, 3.98, 17.42], [2.65, 0.0, 17.67], [0.0, 2.65, 19.33], [2.65, 0.0, 19.43], [0.0, 2.65, 21.08], [3.98, 1.33, 21.34], [1.33, 1.33, 21.34], [1.33, 3.98, 21.34], [3.98, 3.98, 21.34], [2.65, 0.0, 21.59], [0.0, 2.65, 23.25], [2.65, 0.0, 23.35], [0.0, 2.65, 25.0], [3.98, 1.33, 25.26], [1.33, 1.33, 25.26], [1.33, 3.98, 25.26], [3.98, 3.98, 25.26], [2.65, 5.3, 25.51], [5.3, 2.68, 27.16], [2.65, 5.3, 27.29], [5.3, 2.66, 28.88], [3.91, 1.45, 29.25], [1.21, 1.27, 29.25], [1.38, 3.88, 29.3], [4.08, 4.05, 29.3], [2.65, 5.31, 29.41], [2.64, 0.06, 31.18], [2.63, 1.55, 43.0], [1.31, 2.88, 40.96], [2.63, 1.56, 38.92], [1.31, 2.88, 36.86], [2.63, 1.57, 34.82], [1.31, 2.89, 32.74], [5.28, 1.55, 43.0], [3.96, 2.88, 40.96], [5.29, 1.56, 38.92], [3.96, 2.88, 36.86], [5.29, 1.55, 34.79], [3.96, 2.89, 32.74], [2.63, 4.21, 43.0], [1.31, 0.23, 40.96], [2.63, 4.21, 38.92], [1.31, 0.23, 36.85], [2.64, 4.21, 34.81], [1.27, 0.24, 32.77], [5.28, 4.21, 43.0], [3.96, 0.23, 40.96], [5.29, 4.21, 38.92], [3.96, 0.23, 36.85], [5.29, 4.2, 34.8], [4.0, 0.25, 32.78]], "largest_force_eV_per_A": 0.045}, "notes_on_the_results": {"warnings": ["Alone, the slab of WO₃ carries a field, by which its bare levels were moved 0.13 eV.", "WO₃'s bare levels, and so the dipole, are those of its partly filled plane, and may be far from a real surface's. So may the line-up, where the crystals hardly bond.", "The Fermi level has reached r²SCAN's own conduction band, whose carriers hold it back, so the barriers are less sure. The edges are read just behind the relaxed atoms.", "A negative barrier's size isn't reliable, since the edges were corrected after the charge had settled, and the k-mesh misses the band's extremum. It means that there is little or no barrier, and that the other is about the gap."]}, "run_times": ["structure search with the learned potential PET-MAD and D3 (72 atoms): 193 s on 16 vCPUs (AMD EPYC).", "r²SCAN+rVV10 potentials and edges of a bulk crystal in our DFT code (8 atoms): 8 s on 16 vCPUs (Intel Xeon).", "HSE06 band edges of a bulk crystal in our DFT code (8 atoms): 5 s on 16 vCPUs (AMD EPYC).", "r²SCAN+rVV10 relaxation of a slab in our DFT code, 3 runs (24 to 72 atoms): 43 to 281 s each on 16 vCPUs (AMD EPYC, Intel Xeon).", "r²SCAN+rVV10 single point of a slab in our DFT code, 3 runs (24 to 72 atoms): 13 to 122 s each on 16 vCPUs (AMD EPYC, Intel Xeon)."]}